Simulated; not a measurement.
{"reaction": "GeH(OCH3)3 + CH3OH → Ge(OCH3)4 + H2", "what": "Protolysis in the gas: the CH3O of CH3OH takes the place of H on Ge, and that leaves with its H.", "about": "One reaction of two uncharged molecules in the gas. The first is a precursor for atomic layer or chemical vapour deposition, a fragment of one or the product of its earlier exchanges, and the other a co-reactant, etchant, by-product or radical that it may meet. Such reactions run where doses overlap, and are only analogues of those on a surface. The reaction was listed by rule, so the same pair may react faster in another way, and its molecules may never have been made. Each is taken as a monomer, though some, such as BH3 and many of Al's, dimerise. Formulas show which atoms are joined, and no multiple bonds.", "method": {"program": "PySCF 2.15.1, in Gaussian basis sets with density fitting. Elements beyond Kr have scalar-relativistic core potentials, and lighter ones no relativity.", "search": "The learned potential OrbMol-v2 searched each molecule's shapes, conformers and spins. It sought the path from random guesses with the bonds half made, and by drawing the free molecules together, and followed each saddle down on both sides. Isomers of one complex are taken to interconvert freely.", "structures": "The lowest few forms of each molecule and the lowest path's saddles were relaxed in ωB97X-D3(BJ), in def2-TZVP with def2-SVP on C and H. So were that path's intermediates, and the reactants' complex and the deepest one where the potential binds them by over 34 kJ/mol, in one whole spin. That functional also gave the harmonic vibrations (by finite differences), the dipoles, the Mayer bond orders and the Hirshfeld charges, whose free atoms are spherical, spin-restricted Hartree–Fock ones.", "energies": "Single points on those structures in def2-TZVPD, with no counterpoise correction. ωB97M-V is the main method, and each molecule has the spin that is lowest in it. Open shells are unrestricted, and so is a singlet saddle, pair's complex or molecule with a partly filled d shell, where ωB97X-D3(BJ) finds that lower. Those states were tested for stability only in that functional, from which the others start. The d⁰ molecules of Cr, Ru and Os were tested too, unless a doubt says otherwise, but are taken as open shells only where all four functionals prefer that by 8 kJ/mol or more, since exact exchange favours it. Other singlet molecules are restricted and untested. r²SCAN has no exact exchange, and usually puts barriers too low. Spin–orbit coupling is left out, but for the levels of free O, OH and halogen atoms, which are from separate first-order PBE0 runs in our DFT code.", "CCSD(T)": "On restricted Hartree–Fock orbitals with a frozen core, in def2-TZVPP, plus MP2's change on going to def2-QZVPP. It isn't extrapolated to a complete basis. Transition metals' outer s and p shells, and the d shells of Ga to Br and In to I, are correlated in these valence bases with no counterpoise correction, which overbinds their saddles and complexes (by up to 26 kJ/mol, or 39%, in a few tests in MP2).", "thermal_terms": "Ideal gases at 1 bar, of rigid rotors with unscaled harmonic vibrations, each in one conformer. The entropy of modes under about 100 cm⁻¹ is damped by Grimme's formula. All the methods share these terms.", "rates": "Transition-state theory from the free reactants over each saddle, with Eckart's tunnelling. That is in series with their meeting, as hard spheres 5 Å across, and with the products' parting, by detailed balance with such a meeting (or for a single product, with its falling apart at kT/h). They're forward rates, in the limit of high pressure, with any complex in a steady state. An error of 10 kJ/mol changes one eightfold at 300 °C. The shared entropies' error can be tenfold too, and isn't in the spread."}, "known_errors": ["Against measurements on small molecules, ωB97M-V missed three of our five marks. Its reaction enthalpies are off by 7 kJ/mol on average (8%) in 27 cases with no transition metal, which passed, and by 20 (24%) in 14 with one, which missed. Its 16 rates of abstraction are off threefold on average, which passed. Its 12 other rates are off twentyfold, and their changes between like cases by 106%, which missed. The worst are its only two of transition metals: Ti(NMe2)4 with NH3 is ten million times too slow, for no known reason, and Fe(CO)4 with H2, which changes spin, 20,000 times too fast. Its 20 activation energies are off by 7 kJ/mol (42%), which missed. In that order CCSD(T), which lacks that Ti case, is off by 6%, 16%, elevenfold, eightfold and 21%. Four more cases have no calculated rate. Nearly all the rates are of silanes and germanes, and none is of Mo, W, Ru, Rh or Ir, nor of an exchange between centres, a silylation, an addition to an oxo or a transfer of O.", "In 47 random cases with a rate, most of them small, a separate search from other random starts gave one over ten times higher in 1 (2%), by 300,000 times, and over ten times lower in 2.", "DFT refines only the potential's lowest saddle for a stage, unless that fails. "], "molecules": {"GeH(OCH3)3": {"spin": "singlet", "reacting_bonds": ["Ge–H 1.53 Å, order 0.95"], "charges_e": ["Ge +0.57"], "dipole_D": 1.61, "symmetry_number": 1}, "CH3OH": {"spin": "singlet", "reacting_bonds": ["H–O 0.96 Å, order 0.98"], "dipole_D": 1.78, "symmetry_number": 1}, "Ge(OCH3)4": {"spin": "singlet", "reacting_bonds": ["Ge–O 1.75 Å, order 1.08"], "charges_e": ["Ge +0.64"], "dipole_D": 0.01, "symmetry_number": 2}, "H2": {"spin": "singlet", "reacting_bonds": ["H–H 0.76 Å, order 1.00"], "dipole_D": 0.0, "symmetry_number": 2}}, "reaction_enthalpy_at_298_K_kJ_mol": {"ωB97M-V": -37.8, "PW6B95-D3(BJ)": -34.9, "PBE0-D3(BJ)": -31.2, "r²SCAN-D4": -43.8, "CCSD(T)": -43.6, "range": "12.6 kJ/mol, 33% of their mean size", "signs": "agree"}, "of_which_zero_point_kJ_mol": -18.3, "reaction_entropy_at_298_K_J_mol_K": -55.7, "ωB97M-V_reaction_free_energy_at_1_bar_kJ_mol": {"100 °C": -16.4, "200 °C": -10.2, "300 °C": -4.2, "400 °C": 1.6}, "paths": [{"whole_spin": "singlet", "tries": 224, "path": "The lowest found. A lower one may exist.", "stages": [{"saddle_between": "the reactants' complex and the products' complex, by descents on the potential, whose saddle is like this one", "imaginary_mode_cm-1": "1333i", "enthalpy_over_the_free_reactants_at_298_K_kJ_mol": {"ωB97M-V": 131.5, "PW6B95-D3(BJ)": 133.5, "PBE0-D3(BJ)": 124.9, "r²SCAN-D4": 111.5, "range": "22.0 kJ/mol, 18% of their mean size", "signs": "agree"}, "of_which_zero_point_kJ_mol": -6.9, "entropy_at_298_K_J_mol_K": -174.3, "parting": ["Ge–H 1.88 Å, order 0.46", "H–O 1.19 Å, order 0.45"], "forming": ["Ge–O 1.94 Å, order 0.61", "H–H 1.07 Å, order 0.45"], "other_bonds_between_the_two": ["Ge–H 1.96 Å, order 0.15"], "charge_on_the_first_reactants_atoms_e": -0.06, "structure_Å": "C 0.00 0.00 0.00; H 0.98 -0.36 -0.35; H -0.58 0.36 -0.87; H 0.17 0.86 0.68; O -0.74 -1.03 0.63; Ge -0.10 -1.77 2.11; H 0.37 -2.06 3.91; O -1.26 -3.07 2.36; C -2.10 -3.49 1.28; H -2.65 -4.38 1.63; H -1.52 -3.76 0.38; H -2.82 -2.71 1.00; O 1.57 -2.06 1.61; C 2.48 -2.80 2.40; H 3.49 -2.61 2.00; H 2.46 -2.50 3.46; H 2.28 -3.88 2.34; C -1.77 0.32 3.29; H -1.77 1.17 3.99; H -2.49 -0.44 3.63; H -2.06 0.67 2.29; O -0.45 -0.22 3.22; H -0.07 -1.08 3.94"}]}], "rates": {"°C": [100, 200, 300, 400], "log10_rate_constant_cm3_per_molecule_and_s": {"ωB97M-V": [-33.4, -29.6, -27.1, -25.2], "PW6B95-D3(BJ)": [-33.6, -29.8, -27.2, -25.4], "PBE0-D3(BJ)": [-32.4, -28.9, -26.5, -24.7], "r²SCAN-D4": [-30.6, -27.4, -25.2, -23.7], "range": [3.0, 2.4, 2.0, 1.7]}, "ωB97M-V_log10_chance_per_collision": [-24.0, -20.3, -17.8, -16.0], "ωB97M-V_limited_at_300_°C_by": "a saddle", "ωB97M-V_tunnelling_factor_at_the_highest_saddle": [4.1, 2.2, 1.7, 1.4]}, "run_times": ["search over shapes, conformers and spins, with the learned potential OrbMol-v2, 4 runs (2 to 21 atoms): 12 to 78 s each on 4 vCPUs (AMD EPYC, Intel Xeon).", "ωB97X-D3(BJ) relaxations and vibrations, and single points in four functionals, in PySCF, 2 runs (17 to 21 atoms): 866 to 2,417 s each on 8 vCPUs (AMD EPYC, Intel Xeon).", "ωB97X-D3(BJ) relaxations and vibrations, and single points in four functionals, in PySCF, 2 runs (2 to 6 atoms): 8 to 31 s each on 4 vCPUs (AMD EPYC).", "search for a reaction's path, with the learned potential OrbMol-v2, 2 runs (23 atoms): 780 to 1,256 s each on 16 vCPUs (AMD EPYC).", "ωB97X-D3(BJ) saddle search and vibrations, and single points in four functionals, in PySCF (23 atoms): 2,816 s on 8 vCPUs (AMD EPYC).", "CCSD(T) in a triple-zeta basis, and MP2 in that and a quadruple-zeta one, in PySCF, 2 runs (17 to 21 atoms): 2,087 to 6,381 s each on 32 vCPUs (AMD EPYC).", "CCSD(T) in a triple-zeta basis, and MP2 in that and a quadruple-zeta one, in PySCF, 2 runs (2 to 6 atoms): 4 to 21 s each on 4 vCPUs (AMD EPYC)."]}